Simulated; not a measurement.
{"material": "I4mm BaSrTi₂O₆(100) [perovskite (110)] on P-4m2 InGaAs₂(112) [zincblende (110)]", "family": "junctions of semiconductors and insulators", "design": {"substrate": "InGaAs2", "film": "BaSrTi2O6", "fit": 1}, "method": "One abrupt interface between two stoichiometric slabs in vacuum, at 0 K, with the film strained to the substrate. Indices are on the axes of each space group's standard setting. Each crystal was relaxed beforehand in r²SCAN+rVV10 in VASP. The learned potential PET-MAD ranked its faces and endings, and with D3 chose the arrangement, and but for magnetic metals and some other magnets set the film's thinning and inner displacements and each slab's far face, which DFT holds as they are. r²SCAN+rVV10 in our DFT code (PAW, 480 eV, dipole correction) relaxed up to 6 Å on each side of the interface, and the same atoms of each slab alone, for up to three pairs of endings. The values are those of the pair with the highest work of separation less the cost of its two cuts, which is the potential's less what the bare slabs gain in DFT. Band edges are those of the unstrained bulk crystals in HSE06, plus any spin–orbit shift from r²SCAN in VASP, lined up by the atoms' potentials in each slab's middle, and followed to the interface along any field there.", "check_against_measurements": {"summary": "The valence offsets were compared with published measurements on 103 pairs, whatever face was measured, and the conduction offsets on 40, many of them derived from measured gaps. They were 0.91 and 0.93 eV off (root mean square). Half of the valence offsets were within 0.38 eV, but 19 missed by over 1 eV, and the worst by 3.9 eV. Sorted afterwards, those with a face that is said to be made neutral by a partly filled plane, or with a warning of a field, did no better than predicting no change, and those with a gap of over 6 eV were about 1.2 eV off. The work and the dipole are unchecked. About a fifth of the library was added after this comparison: most of its magnets, ordered alloys and semimetals, every crystal of over 24 atoms, and those with Pr, Nd or a noble gas.", "properties": {"valence offset": {"bar": "missed, with a mean error in a change of 0.92 eV, against a bar of 0.35 and 1.76 for predicting no change", "least_change_taken_as_resolved": "0.95 eV"}, "conduction offset": {"bar": "missed, with a mean error in a change of 0.70 eV, against a bar of 0.35 and 1.42 for predicting no change", "least_change_taken_as_resolved": "0.95 eV"}}}, "known_limit": "Our DFT code often warns that a k-mesh, which is shifted off Γ, lacks the crystal's symmetry. For 107 bulk crystals with that warning, the HSE06 gaps were within 0.1 eV of VASP's. Its effect on the slabs is untested.", "warnings": ["InGaAs₂ is a small ordered cell, which stands for a crystal whose mixed atoms are usually disordered. Its gap and band edges may differ from a random one's by a few tenths of an eV.", "BaSrTi₂O₆ is a small ordered cell, which stands for a crystal whose mixed atoms are usually disordered. Its gap and band edges may differ from a random one's by a few tenths of an eV.", "Nothing tests how far the two crystals would react in time, or whether this interface could be grown. Other faces, endings or oxygen contents can give very different values."], "caution": "Some of these results are doubtful; see the notes after them.", "substrate": {"formula": "InGaAs2", "space_group": "P-4m2", "lattice_lengths_A": [4.129, 4.129, 5.929], "face": "(112)", "cells_in_the_ending": 1, "outer_planes_before_relaxing": "InGaAs₂, InGaAs₂ at 2.2 Å", "on_the_relaxed_bare_face": "each element's outermost atom lies at a depth of 0.0 Å for As, 0.7 Å for In and 0.8 Å for Ga", "hse06_gap_eV": 0.56, "r2scan_rvv10_gap_without_spin_orbit_coupling_eV": 0.33, "spin_orbit_coupling_included": true, "bare_ionisation_energy_eV": 5.05, "bare_electron_affinity_eV": 4.49}, "film": {"formula": "BaSrTi2O6", "space_group": "I4mm", "lattice_lengths_A": [5.577, 5.577, 7.928], "face": "(100)", "cells_in_the_ending": 1, "outer_planes_before_relaxing": "O₂, BaSrTi₂O₂ at 1.4 Å, O₄ at 2.8 Å (the cut goes through a plane of O₄, and leaves it partly filled, with O₂)", "on_the_relaxed_bare_face": "each element's outermost atom lies at a depth of 0.0 Å for O, 1.0 Å for Ba, 1.1 Å for Sr and 1.1 Å for Ti", "note": "The lattice lengths are the unstrained crystal's, and the bare levels the strained film's.", "hse06_gap_eV": 3.31, "r2scan_rvv10_gap_without_spin_orbit_coupling_eV": 2.23, "spin_orbit_coupling_included": true, "bare_ionisation_energy_eV": 6.73, "bare_electron_affinity_eV": 3.42}, "fit": "1 cell of BaSrTi₂O₆(100) on 1 of InGaAs₂(112), with [010] along [1-10], in 48.6 Å² and 114 atoms; the film is strained by +5.0% and +4.7% in the plane and −1.6% along its normal", "values": {"valence_offset_eV": -3.34, "conduction_offset_eV": -0.6, "work_of_separation_J_per_m2": 1.12, "shortest_distance_across_A": 1.95, "interface_dipole_eV": -1.66, "alignment": "a broken gap (type III), with the lower conduction edge in BaSrTi₂O₆ and the higher valence edge in InGaAs₂"}, "standard_errors": {"valence_offset_eV": 0.2, "conduction_offset_eV": 0.2, "interface_dipole_eV": 0.2}, "definitions": {"valence_offset_eV": "The film's valence edge less the substrate's.", "conduction_offset_eV": "The film's conduction edge less the substrate's.", "work_of_separation_J_per_m2": "The energy to part the interface into two relaxed slabs, with the film still strained.", "shortest_distance_across_A": "The shortest distance between an atom of the substrate and one of the film.", "interface_dipole_eV": "How far joining raises the film's levels against the substrate's, from where a common vacuum level puts them.", "standard_errors": "Rough allowances for tied endings, a field in a slab, charge in r²SCAN's bands or a semimetal's gap on the k-mesh. They aren't statistical, and leave out the method's own error."}, "search": ["the learned potential PET-MAD, with D3's dispersion, relaxed 32 placings, and has a work of separation of 1.16 J/m² for this one", "InGaAs₂ ends, before relaxing and in one cell of its face, in InGaAs₂, InGaAs₂ at 2.2 Å", "BaSrTi₂O₆ ends, before relaxing and in one cell of its face, in O₂, BaSrTi₂O₂ at 1.4 Å, O₄ at 2.8 Å (the cut goes through a plane of O₄, and leaves it partly filled, with O₂)", "InGaAs₂'s indices are on its ordered cell's axes, and its (112) is the (110) face of its parent zincblende", "BaSrTi₂O₆'s indices are on its ordered cell's axes, and its (100) is the (110) face of its parent perovskite"], "other_endings": [], "bonding": "shortest distance across 1.95 Å (O–Ga, the film's atom first); contacts within 1.17 times their covalent radii and 0.7 Å of both atoms' shortest: O–Ga 2.1 per nm² at 1.95 Å, O–In 2.1 per nm² at 2.20 Å, Sr–As 2.1 per nm² at 3.21 Å, Ba–As 2.1 per nm² at 3.24 Å", "structure": {"cell_A": [[5.839, 0.0, 0.0], [0.0, 8.321, 0.0], [0.0, 0.0, 56.0]], "symbols": "As In Ga As As In Ga As As In Ga As As In Ga As As In Ga As As In Ga As As In Ga As As In Ga As As In Ga As As In Ga As As In Ga As O O Ba Sr Ti Ti O O O O O O Ba Sr Ti Ti O O O O O O Ba Sr Ti Ti O O O O O O Ba Sr Ti Ti O O O O O O Ba Sr Ti Ti O O O O O O Ba Sr Ti Ti O O O O O O Ba Sr Ti Ti O O O O", "substrate_atoms": 44, "positions_from_the_learned_potential_A": [[4.31, 1.68, 7.17], [5.43, 3.92, 7.91], [5.42, 8.0, 7.98], [4.08, 6.08, 7.33], [1.47, 7.96, 9.51], [2.94, 1.8, 9.45], [2.93, 5.97, 9.52], [1.48, 3.97, 9.68], [4.37, 5.92, 11.56], [5.82, 8.09, 11.68], [5.82, 3.9, 11.68], [4.33, 1.92, 11.71], [1.46, 3.85, 13.65], [2.92, 6.02, 13.74], [2.92, 1.86, 13.74], [1.46, 8.18, 13.82], [4.38, 1.8, 15.73], [5.84, 3.97, 15.82], [-0.0, 8.13, 15.82], [4.38, 6.13, 15.9], [1.46, 8.08, 17.81], [2.92, 1.92, 17.9], [2.92, 6.08, 17.9], [1.46, 4.09, 17.98], [4.38, 6.03, 19.89], [-0.0, 8.19, 19.98], [5.84, 4.03, 19.98], [4.38, 2.04, 20.06], [1.46, 3.98, 21.97], [2.92, 6.15, 22.06], [2.92, 1.98, 22.06], [1.46, 8.31, 22.14], [4.36, 1.93, 24.05], [5.84, 4.08, 24.15], [5.83, 8.25, 24.13], [4.38, 6.25, 24.22], [1.49, 8.18, 26.09], [2.93, 2.06, 26.24], [2.94, 6.19, 26.25], [1.46, 4.22, 26.3], [4.14, 6.12, 28.37], [5.67, 8.23, 28.07], [5.71, 4.19, 28.18], [4.35, 2.15, 28.38], [4.36, 8.24, 48.83], [1.57, 4.18, 48.66], [2.87, 1.89, 47.84], [2.77, 6.06, 47.53], [0.19, 4.04, 47.59], [5.44, 7.91, 47.52], [5.6, 2.26, 47.54], [5.47, 6.04, 47.58], [1.14, 4.12, 46.04], [3.88, 4.13, 46.31], [4.24, 8.21, 46.13], [1.38, 8.18, 46.62], [5.59, 6.02, 44.81], [5.73, 1.89, 44.97], [2.75, 8.1, 44.86], [2.76, 3.85, 44.91], [2.63, 6.31, 44.85], [2.63, 2.0, 44.93], [4.05, 8.24, 43.51], [1.11, 8.27, 43.5], [1.13, 4.08, 43.49], [4.04, 4.1, 43.5], [2.68, 1.88, 42.14], [2.72, 5.99, 42.15], [5.67, 3.9, 42.15], [5.67, 8.06, 42.15], [5.54, 2.08, 42.13], [5.55, 6.24, 42.14], [1.13, 4.08, 40.77], [4.03, 4.11, 40.76], [4.05, 8.24, 40.74], [1.12, 8.26, 40.76], [5.6, 6.04, 39.4], [5.64, 1.83, 39.4], [2.75, 8.06, 39.4], [2.75, 3.9, 39.4], [2.62, 6.24, 39.39], [2.63, 2.08, 39.39], [4.05, 8.24, 38.03], [1.11, 8.27, 38.02], [1.13, 4.08, 38.0], [4.04, 4.1, 38.01], [2.68, 1.88, 36.65], [2.72, 5.99, 36.66], [5.67, 3.9, 36.66], [5.67, 8.06, 36.66], [5.54, 2.08, 36.65], [5.55, 6.24, 36.65], [1.13, 4.06, 35.3], [4.03, 4.07, 35.17], [4.07, 8.27, 35.13], [1.13, 8.28, 35.31], [5.53, 6.05, 33.99], [5.66, 1.85, 34.03], [2.68, 8.05, 33.86], [2.68, 3.9, 33.86], [2.55, 6.24, 33.95], [2.6, 2.1, 33.82], [3.73, 8.15, 32.27], [0.96, 8.27, 32.69], [1.01, 4.08, 32.62], [3.76, 4.22, 32.29], [2.39, 1.9, 30.98], [2.3, 6.04, 31.06], [5.52, 3.89, 31.39], [5.56, 8.03, 31.38], [5.36, 2.09, 31.5], [5.52, 6.23, 31.38], [0.75, 4.13, 29.89], [0.88, 8.25, 29.98]], "relaxed_positions_A": [[4.31, 1.68, 7.17], [5.43, 3.92, 7.91], [5.42, 8.0, 7.98], [4.08, 6.08, 7.33], [1.47, 7.96, 9.51], [2.94, 1.8, 9.45], [2.93, 5.97, 9.52], [1.48, 3.97, 9.68], [4.37, 5.92, 11.56], [5.82, 8.09, 11.68], [5.82, 3.9, 11.68], [4.33, 1.92, 11.71], [1.46, 3.85, 13.65], [2.92, 6.02, 13.74], [2.92, 1.86, 13.74], [1.46, 8.18, 13.82], [4.38, 1.8, 15.73], [5.84, 3.97, 15.82], [0.0, 8.13, 15.82], [4.38, 6.13, 15.9], [1.46, 8.08, 17.81], [2.92, 1.92, 17.9], [2.92, 6.08, 17.9], [1.46, 4.09, 17.98], [4.38, 6.03, 19.89], [0.0, 8.19, 19.98], [5.84, 4.03, 19.98], [4.38, 2.04, 20.06], [1.46, 3.98, 21.97], [2.92, 6.15, 22.06], [2.92, 1.98, 22.06], [1.46, 8.31, 22.14], [4.36, 1.92, 24.06], [5.83, 4.08, 24.14], [5.83, 8.25, 24.13], [4.38, 6.26, 24.22], [1.49, 8.18, 26.1], [2.93, 2.05, 26.25], [2.95, 6.19, 26.25], [1.47, 4.23, 26.29], [4.15, 6.1, 28.39], [5.66, 8.23, 28.08], [5.73, 4.2, 28.17], [4.37, 2.17, 28.4], [4.34, 8.24, 48.8], [1.56, 4.18, 48.64], [2.85, 1.89, 47.81], [2.75, 6.06, 47.5], [0.18, 4.04, 47.56], [5.42, 7.9, 47.49], [5.58, 2.26, 47.52], [5.46, 6.04, 47.55], [1.13, 4.12, 46.01], [3.87, 4.12, 46.28], [4.22, 8.21, 46.11], [1.36, 8.18, 46.6], [5.58, 6.02, 44.79], [5.71, 1.89, 44.95], [2.73, 8.1, 44.83], [2.75, 3.85, 44.88], [2.61, 6.3, 44.82], [2.61, 2.0, 44.9], [4.04, 8.23, 43.49], [1.09, 8.26, 43.48], [1.11, 4.07, 43.46], [4.02, 4.1, 43.47], [2.67, 1.88, 42.11], [2.7, 5.99, 42.12], [5.65, 3.89, 42.12], [5.65, 8.06, 42.12], [5.52, 2.07, 42.11], [5.54, 6.24, 42.11], [1.12, 4.07, 40.75], [4.01, 4.1, 40.73], [4.03, 8.23, 40.72], [1.1, 8.26, 40.73], [5.59, 6.04, 39.37], [5.62, 1.83, 39.38], [2.73, 8.05, 39.38], [2.73, 3.9, 39.38], [2.6, 6.23, 39.36], [2.62, 2.08, 39.37], [4.04, 8.23, 38.0], [1.09, 8.26, 37.99], [1.11, 4.07, 37.98], [4.02, 4.1, 37.99], [2.67, 1.88, 36.63], [2.7, 5.99, 36.63], [5.65, 3.89, 36.63], [5.65, 8.06, 36.63], [5.52, 2.07, 36.62], [5.54, 6.24, 36.62], [1.12, 4.05, 35.29], [4.02, 4.08, 35.17], [4.06, 8.26, 35.14], [1.11, 8.28, 35.31], [5.52, 6.05, 33.97], [5.64, 1.85, 34.0], [2.68, 8.04, 33.84], [2.68, 3.9, 33.84], [2.54, 6.23, 33.95], [2.59, 2.09, 33.82], [3.73, 8.15, 32.28], [0.96, 8.27, 32.7], [1.0, 4.07, 32.62], [3.76, 4.2, 32.28], [2.4, 1.89, 30.95], [2.29, 6.02, 31.0], [5.54, 3.88, 31.37], [5.58, 8.02, 31.35], [5.39, 2.08, 31.5], [5.53, 6.23, 31.38], [0.79, 4.13, 29.9], [0.93, 8.21, 29.98]], "largest_force_eV_per_A": 0.013}, "notes_on_the_results": {"warnings": ["The slab of BaSrTi₂O₆ carries a field, by which its levels are put 0.24 eV higher at the interface than in its middle. The values are less sure for that.", "In the slab of BaSrTi₂O₆, the elements' potentials have shifted from the bulk's by amounts that differ by 0.65 eV, and their mean places its edges.", "BaSrTi₂O₆'s bare levels, and so the dipole, are those of its partly filled plane, and may be far from a real surface's. So may the line-up, where the crystals hardly bond.", "In r²SCAN's narrower gaps the two crystals' bands overlap, so charge that passes between them may make the offsets too small.", "The joined cell has rearranged, moving an atom of O in BaSrTi₂O₆ by 2.6 Å, and another search could end elsewhere."]}, "run_times": ["structure search with the learned potential PET-MAD and D3 (114 atoms): 397 s on 16 vCPUs (AMD EPYC).", "r²SCAN+rVV10 potentials and edges of a bulk crystal in our DFT code, 2 runs (4 to 10 atoms): 6 to 10 s each on 16 vCPUs (AMD EPYC).", "HSE06 band edges of a bulk crystal in our DFT code, 2 runs (4 to 10 atoms): 7 to 11 s each on 16 vCPUs (AMD EPYC).", "r²SCAN+rVV10 relaxation of a slab in our DFT code, 3 runs (44 to 114 atoms): 93 to 380 s each on 16 vCPUs (Intel Xeon).", "r²SCAN+rVV10 single point of a slab in our DFT code, 3 runs (44 to 114 atoms): 55 to 492 s each on 16 vCPUs (Intel Xeon)."]}